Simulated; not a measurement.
{"reaction": "RuCl4 + H → RuCl3 + HCl", "what": "Abstraction in the gas: H takes Cl from Ru.", "about": "One reaction of two uncharged molecules in the gas. The first is a precursor for atomic layer or chemical vapour deposition, a fragment of one or the product of its earlier exchanges, and the other a co-reactant, etchant, by-product or radical that it may meet. Such reactions run where doses overlap, and are only analogues of those on a surface. The reaction was listed by rule, so the same pair may react faster in another way, and its molecules may never have been made. Each is taken as a monomer, though some, such as BH3 and many of Al's, dimerise. Formulas show which atoms are joined, and no multiple bonds.", "method": {"program": "PySCF 2.15.1, in Gaussian basis sets with density fitting. Elements beyond Kr have scalar-relativistic core potentials, and lighter ones no relativity.", "search": "The learned potential OrbMol-v2 searched each molecule's shapes, conformers and spins. It sought the path from random guesses with the bonds half made, and by drawing the free molecules together, and followed each saddle down on both sides. Isomers of one complex are taken to interconvert freely.", "structures": "The lowest few forms of each molecule and the lowest path's saddles were relaxed in ωB97X-D3(BJ), in def2-TZVP with def2-SVP on C and H. So were that path's intermediates, and the reactants' complex and the deepest one where the potential binds them by over 34 kJ/mol, in one whole spin. That functional also gave the harmonic vibrations (by finite differences), the dipoles, the Mayer bond orders and the Hirshfeld charges, whose free atoms are spherical, spin-restricted Hartree–Fock ones.", "energies": "Single points on those structures in def2-TZVPD, with no counterpoise correction. ωB97M-V is the main method, and each molecule has the spin that is lowest in it. Open shells are unrestricted, and so is a singlet saddle, pair's complex or molecule with a partly filled d shell, where ωB97X-D3(BJ) finds that lower. Those states were tested for stability only in that functional, from which the others start. The d⁰ molecules of Cr, Ru and Os were tested too, unless a doubt says otherwise, but are taken as open shells only where all four functionals prefer that by 8 kJ/mol or more, since exact exchange favours it. Other singlet molecules are restricted and untested. r²SCAN has no exact exchange, and usually puts barriers too low. Spin–orbit coupling is left out, but for the levels of free O, OH and halogen atoms, which are from separate first-order PBE0 runs in our DFT code.", "CCSD(T)": "On restricted Hartree–Fock orbitals with a frozen core, in def2-TZVPP, plus MP2's change on going to def2-QZVPP. It isn't extrapolated to a complete basis. Transition metals' outer s and p shells, and the d shells of Ga to Br and In to I, are correlated in these valence bases with no counterpoise correction, which overbinds their saddles and complexes (by up to 26 kJ/mol, or 39%, in a few tests in MP2).", "thermal_terms": "Ideal gases at 1 bar, of rigid rotors with unscaled harmonic vibrations, each in one conformer. The entropy of modes under about 100 cm⁻¹ is damped by Grimme's formula. All the methods share these terms.", "rates": "Transition-state theory from the free reactants over each saddle, with Eckart's tunnelling. That is in series with their meeting, as hard spheres 5 Å across, and with the products' parting, by detailed balance with such a meeting (or for a single product, with its falling apart at kT/h). They're forward rates, in the limit of high pressure, with any complex in a steady state. An error of 10 kJ/mol changes one eightfold at 300 °C. The shared entropies' error can be tenfold too, and isn't in the spread."}, "known_errors": ["Against measurements on small molecules, ωB97M-V missed three of our five marks. Its reaction enthalpies are off by 7 kJ/mol on average (8%) in 27 cases with no transition metal, which passed, and by 20 (24%) in 14 with one, which missed. Its 16 rates of abstraction are off threefold on average, which passed. Its 12 other rates are off twentyfold, and their changes between like cases by 106%, which missed. The worst are its only two of transition metals: Ti(NMe2)4 with NH3 is ten million times too slow, for no known reason, and Fe(CO)4 with H2, which changes spin, 20,000 times too fast. Its 20 activation energies are off by 7 kJ/mol (42%), which missed. In that order CCSD(T), which lacks that Ti case, is off by 6%, 16%, elevenfold, eightfold and 21%. Four more cases have no calculated rate. Nearly all the rates are of silanes and germanes, and none is of Mo, W, Ru, Rh or Ir, nor of an exchange between centres, a silylation, an addition to an oxo or a transfer of O.", "In 47 random cases with a rate, most of them small, a separate search from other random starts gave one over ten times higher in 1 (2%), by 300,000 times, and over ten times lower in 2.", "DFT refines only the potential's lowest saddle for a stage, unless that fails. "], "molecules": {"RuCl4": {"spin": "singlet", "other_spins_over_it_kJ_mol": {"quintet": {"ωB97M-V": 25.2, "PW6B95-D3(BJ)": 20.9, "PBE0-D3(BJ)": 6.1, "r²SCAN-D4": -11.8}, "triplet": {"ωB97M-V": 33.0, "PW6B95-D3(BJ)": 28.4, "PBE0-D3(BJ)": 22.0, "r²SCAN-D4": 18.0}}, "reacting_bonds": ["Ru–Cl 2.16 Å, order 1.10"], "charges_e": ["Ru +0.51"], "dipole_D": 0.01, "symmetry_number": 12}, "H": {"spin": "doublet", "dipole_D": 0.0, "symmetry_number": 1}, "RuCl3": {"spin": "quartet", "charges_e": ["Ru +0.49"], "dipole_D": 0.7, "symmetry_number": 2}, "HCl": {"spin": "singlet", "reacting_bonds": ["H–Cl 1.28 Å, order 0.99"], "dipole_D": 1.26, "symmetry_number": 1}}, "reaction_enthalpy_at_298_K_kJ_mol": {"ωB97M-V": -201.4, "PW6B95-D3(BJ)": -183.5, "PBE0-D3(BJ)": -184.6, "r²SCAN-D4": -174.7, "CCSD(T)": -202.9, "range": "28.2 kJ/mol, 15% of their mean size", "signs": "agree"}, "of_which_zero_point_kJ_mol": 13.6, "reaction_entropy_at_298_K_J_mol_K": 63.2, "ωB97M-V_reaction_free_energy_at_1_bar_kJ_mol": {"100 °C": -225.1, "200 °C": -231.5, "300 °C": -237.6, "400 °C": -243.5}, "paths": [{"whole_spin": "doublet", "tries": 328, "path": "The lowest that one search found. A lower one may exist.", "another_search": "Those tries were in two searches, and the other's path is 1.6 powers of ten slower at 300 °C in ωB97M-V.", "stages": [{"saddle_between": "the reactants' complex and the products' complex, by descents in DFT", "imaginary_mode_cm-1": "274i", "enthalpy_over_the_free_reactants_at_298_K_kJ_mol": {"ωB97M-V": -117.5, "PW6B95-D3(BJ)": -123.3, "PBE0-D3(BJ)": -127.8, "r²SCAN-D4": -145.2, "CCSD(T)": -136.9, "range": "27.7 kJ/mol, 21% of their mean size", "signs": "agree"}, "of_which_zero_point_kJ_mol": 16.3, "entropy_at_298_K_J_mol_K": -87.0, "parting": ["Ru–Cl 2.32 Å, order 0.89"], "forming": ["H–Cl 1.94 Å, order 0.15"], "other_bonds_between_the_two": ["Ru–H 1.56 Å, order 0.78"], "charge_on_the_first_reactants_atoms_e": -0.05, "spin_on_them": 1.02, "structure_Å": "Ru 0.00 0.00 0.00; Cl 1.46 0.48 -1.57; Cl -1.91 0.72 -0.71; Cl 0.83 0.75 1.85; Cl -1.11 -1.63 1.21; H 0.21 -1.53 -0.21"}], "lowest_complexes_found": [{"what": "the products' complex", "enthalpy_over_the_free_reactants_at_298_K_kJ_mol": {"ωB97M-V": -207.5, "PW6B95-D3(BJ)": -187.9, "PBE0-D3(BJ)": -182.9, "r²SCAN-D4": -163.4, "range": "44.1 kJ/mol, 24% of their mean size", "signs": "agree"}, "entropy_at_298_K_J_mol_K": -68.1, "parting": ["Ru–Cl 2.47 Å, order 0.46"], "forming": ["H–Cl 1.30 Å, order 0.91"], "charge_on_the_first_reactants_atoms_e": -0.15, "spin_on_them": 1.0}, {"what": "the reactants' complex", "enthalpy_over_the_free_reactants_at_298_K_kJ_mol": {"ωB97M-V": -115.7, "PW6B95-D3(BJ)": -136.8, "PBE0-D3(BJ)": -145.1, "r²SCAN-D4": -171.7, "range": "56.0 kJ/mol, 39% of their mean size", "signs": "agree"}, "entropy_at_298_K_J_mol_K": -93.6, "parting": ["Ru–Cl 2.22 Å, order 1.10"], "forming": ["H–Cl 2.56 Å, order 0.00"], "other_bonds_between_the_two": ["Ru–H 1.54 Å, order 0.91"], "charge_on_the_first_reactants_atoms_e": -0.04, "spin_on_them": 1.03}]}, {"whole_spin": "quartet", "tries": 248, "path": "The lowest found. A lower one may exist.", "stages": [{"saddle_between": "the reactants' complex and the products' complex, by descents in DFT", "imaginary_mode_cm-1": "800i", "enthalpy_over_the_free_reactants_at_298_K_kJ_mol": {"ωB97M-V": -151.4, "PW6B95-D3(BJ)": -157.9, "PBE0-D3(BJ)": -170.6, "r²SCAN-D4": -193.6, "CCSD(T)": -175.3, "range": "42.2 kJ/mol, 25% of their mean size", "signs": "agree"}, "of_which_zero_point_kJ_mol": 14.7, "entropy_at_298_K_J_mol_K": -84.8, "parting": ["Ru–Cl 2.32 Å, order 0.82"], "forming": ["H–Cl 1.76 Å, order 0.29"], "other_bonds_between_the_two": ["Ru–H 1.60 Å, order 0.65"], "charge_on_the_first_reactants_atoms_e": -0.07, "spin_on_them": 3.02, "structure_Å": "Ru 0.00 0.00 0.00; Cl -1.56 1.07 -1.14; Cl -1.48 -0.49 1.71; Cl 1.12 -0.61 -1.80; Cl 1.74 -0.20 1.35; H -0.78 -1.36 0.35"}]}], "rates": {"whole_spin": "quartet", "°C": [100, 200, 300, 400], "log10_rate_constant_cm3_per_molecule_and_s": {"ωB97M-V": [-8.7, -8.6, -8.6, -8.5], "PW6B95-D3(BJ)": [-8.7, -8.6, -8.6, -8.5], "PBE0-D3(BJ)": [-8.7, -8.6, -8.6, -8.5], "r²SCAN-D4": [-8.7, -8.6, -8.6, -8.5], "CCSD(T)": [-8.7, -8.6, -8.6, -8.5], "range": [0.0, 0.0, 0.0, 0.0]}, "ωB97M-V_log10_chance_per_collision": [0.0, 0.0, 0.0, 0.0], "ωB97M-V_limited_at_300_°C_by": "the reactants' meeting, so this is only a ceiling, and the need to line up can make the real rate far lower", "ωB97M-V_tunnelling_factor_at_the_highest_saddle": [1.0, 1.0, 1.0, 1.0]}, "doubts": ["Some of these results are doubtful; see the notes after them."], "notes_on_the_results": {"doubts": ["RuCl4 is lower as a quintet in r²SCAN-D4 (12 kJ/mol), but every method's values are for the singlet.", "A complex mixes spins (⟨S²⟩ is 1.77 in ωB97M-V, for 0.75), so one determinant describes it poorly, and nothing was projected out.", "The rate is the quartet path's, which the reactants in their lowest spins can reach only by a change of spin. That crossing wasn't calculated, and can make it far slower.", "Only one of the two searches found the lowest saddle, and it found no other near it. So this pair's saddles are easily missed, and a far lower one may exist.", "Its highest saddle lies below the free reactants in electronic energy, where transition-state theory overstates the rate. No barrier was sought on the way into the complex before it."]}, "run_times": ["search over shapes, conformers and spins, with the learned potential OrbMol-v2, 3 runs (2 to 5 atoms): 10 to 31 s each on 4 vCPUs (AMD EPYC).", "ωB97X-D3(BJ) relaxations and vibrations, and single points in four functionals, in PySCF, 2 runs (4 to 5 atoms): 1,311 to 3,400 s each on 16 vCPUs (AMD EPYC).", "ωB97X-D3(BJ) relaxations and vibrations, and single points in four functionals, in PySCF, 2 runs (1 to 2 atoms): 3 to 8 s each on 4 vCPUs (AMD EPYC).", "search for a reaction's path, with the learned potential OrbMol-v2, 4 runs (6 atoms): 70 to 169 s each on 16 vCPUs (AMD EPYC, Intel Xeon).", "ωB97X-D3(BJ) saddle search and vibrations, and single points in four functionals, in PySCF, 3 runs (6 atoms): 1,317 to 1,587 s each on 8 vCPUs (AMD EPYC, Intel Xeon).", "ωB97X-D3(BJ) relaxation of a complex, its vibrations, and single points in four functionals, in PySCF, 3 runs (6 atoms): 587 to 1,441 s each on 8 vCPUs (AMD EPYC, Intel Xeon).", "CCSD(T) in a triple-zeta basis, and MP2 in that and a quadruple-zeta one, in PySCF, 3 runs (6 atoms): 1,918 to 2,443 s each on 16 vCPUs (AMD EPYC).", "CCSD(T) in a triple-zeta basis, and MP2 in that and a quadruple-zeta one, in PySCF, 2 runs (4 to 5 atoms): 392 to 1,121 s each on 8 vCPUs (AMD EPYC, Intel Xeon).", "CCSD(T) in a triple-zeta basis, and MP2 in that and a quadruple-zeta one, in PySCF, 2 runs (1 to 2 atoms): 2 to 4 s each on 4 vCPUs (AMD EPYC)."]}